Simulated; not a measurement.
{"title": "Ordered monolayers of R–NH₂ (R = octadecyl) on bare α-Al₂O₃(1-102)", "method": "Plane-wave PAW DFT in VASP 6.6.1, at 0 K with no vibrations. rev-vdW-DF2 relaxed the structures, and r²SCAN+rVV10, optB88-vdW and BEEF-vdW are single points on those. The three vdW-DFs use VASP's recommended PAW datasets at 500 eV, and r²SCAN+rVV10 harder ones at 600 eV. The single points have real-space projectors, a dipole correction and on a metal a finer mesh of k-points than the relaxations. Smearing is Gaussian, of 0.15 eV on a metal and otherwise 0.03, and energies are extrapolated to none. At each density, rigid molecules with extended chains were packed from random starts, the learned potential PET-MAD-S with D3 relaxed and varied the best of those, and DFT relaxed the lowest few. The free molecule is the lowest of up to four conformers, with its chain extended. A second search on the potential began from the lowest arrangements of the heads and their protons that it had found with ethyl tails.", "known_errors": "This kind of calculation missed our marks against measured monolayers, each of which was compared at its measured density, or else at the one with the lowest energy per molecule. For 33 layers the change of work function was off by 0.5 to 0.6 eV (69 to 87%, by the functional), mostly too negative, which is about as poor as guessing one value. Only 8 of those were measured from a clean face, and there rev-vdW-DF2 was off by 0.4 eV (56%). The tilts of 22 were off by 23° (109%), mostly too large. The thicknesses of 13 were off by 18%, and the densities of 18 by 19%, both mostly too small. The energies are unchecked. A second, harder search of 55 random layers found a packing over 0.1 eV lower for 3 of them, by up to 0.3 eV (16%). It moved their changes of work function, which depend strongly on the packing, by about 0.14 eV (12%) on average, and by up to 1.6 eV. Finer k-points moved 16 layers' energies by at most 0.02 eV (0.3% on average). The layer is a perfect crystal with at most three molecules in its cell, on a flat face. So small a cell can space the heads unevenly, which overstates a layer's crowding. A real layer has disordered chains, domains and pinholes, and may rebuild the face, as thiolates do on Cu, Ag and Au by binding adatoms. The search started from the stated form of the head, with acidic protons free to move, so another form may be lower. No barrier to forming the layer, or to its falling apart, was calculated. The energies leave out the entropy that a gas loses on binding, and any solvent, so they don't by themselves say which density forms. ", "face": {"name": "bare α-Al₂O₃(1-102)", "made": "The slab was cut from the bulk crystal, with 3 layers of five planes, of which the lowest is held. Its back is bare and relaxed. It keeps the lattice constants of r²SCAN+rVV10, and was relaxed again in each layer's own cell."}, "molecule": {"formula": "C₁₈H₃₉N", "smiles": "NCCCCCCCCCCCCCCCCCC", "R": "octadecyl"}, "equation": "R–NH₂ → RNH₂*", "notation": "* marks what is on the face, and a negative energy is downhill from the clean face and the gas. A tilt is from the face's normal, and the thickness runs from the clean face's highest atom to each molecule's highest, both other than H, and is averaged over the cell's molecules. The change of work function is that of the vacuum level over the face, against that under the slab. It leaves out band bending.", "layers": [{"molecules_per_nm²": 4.11, "area_per_molecule_Å²": 24.3, "molecules_in_the_cell": 1, "k_points": "4×3", "energy_of_the_equation_per_molecule_eV": {"rev-vdW-DF2": -3.22, "r²SCAN+rVV10": -3.41, "optB88-vdW": -3.91, "BEEF-vdW": -2.41}, "energy_per_area_in_rev-vdW-DF2_eV_per_nm²": -13.2, "tilt_of_each_tail_degrees": [46], "thickness_Å": 17.4, "gauche_bonds_within_the_cell's_tails": 0, "each_molecule's_bonds_to_the_face_Å": ["N–Al 2.02"], "packings_relaxed_with_the_potential": 237, "DFT's_other_packings_above_it_eV_per_molecule": [0.1, 0.21]}, {"molecules_per_nm²": 2.74, "area_per_molecule_Å²": 36.5, "molecules_in_the_cell": 2, "k_points": "2×3", "energy_of_the_equation_per_molecule_eV": {"rev-vdW-DF2": -3.11, "r²SCAN+rVV10": -3.26, "optB88-vdW": -3.77, "BEEF-vdW": -2.47}, "energy_per_area_in_rev-vdW-DF2_eV_per_nm²": -8.5, "tilt_of_each_tail_degrees": [64, 58], "thickness_Å": 12.4, "gauche_bonds_within_the_cell's_tails": 0, "each_molecule's_bonds_to_the_face_Å": ["N–Al 2.03", "N–Al 2.00"], "packings_relaxed_with_the_potential": 236, "DFT's_other_packings_above_it_eV_per_molecule": [0.02, 0.06]}], "between_the_densities": {"molecules_per_nm²_with_the_lowest_energy_per_molecule": {"rev-vdW-DF2": 4.11, "r²SCAN+rVV10": 4.11, "optB88-vdW": 4.11, "BEEF-vdW": 2.74}, "one_density_is_within_0.05_eV_of_the_lowest_in_every_method": false, "energy_of_each_added_molecule_eV": {"from 2.74 to 4.11 per nm²": {"rev-vdW-DF2": -3.4, "r²SCAN+rVV10": -3.7, "optB88-vdW": -4.2, "BEEF-vdW": -2.3}}, "note": "An added molecule's energy is a small difference between two layers, which magnifies their errors several times."}, "structure_of_one_layer": {"molecules_per_nm²": 4.11, "cell_Å": [[4.185, -2.254, 0.0], [2.429, 4.509, 0.0], [0.0, 0.0, 54.0]], "atoms_Å": ["O 1.94 0.21 1.00 held", "O 2.41 2.87 1.00 held", "Al 1.07 1.70 1.41 held", "Al 4.14 2.96 1.41 held", "O 4.37 1.15 1.92 held", "O 3.61 -1.35 1.92 held", "Al 2.88 0.31 2.69 held", "Al 6.16 1.46 2.69 held", "O 1.77 1.75 3.13 held", "O 3.79 3.58 3.13 held", "O 5.49 1.72 4.43", "O 3.48 -0.10 4.43", "Al 4.41 3.18 4.82", "Al 5.29 -0.20 4.82", "O 1.23 0.34 5.53", "O 2.91 2.35 5.54", "Al 2.17 4.02 6.26", "Al 3.03 0.64 6.24", "O 2.84 -1.29 6.62", "O 4.85 0.55 6.62", "O 2.34 0.92 7.92", "O 2.77 3.61 7.96", "Al 5.45 0.14 8.36", "Al 2.15 -1.04 8.35", "O 4.71 1.77 9.13", "O 3.96 -0.71 9.11", "Al 3.09 0.97 9.62", "Al 2.40 4.27 9.85", "O 2.21 2.44 10.12", "O 1.76 -0.21 10.12", "N 5.82 2.69 11.59", "C 6.66 3.69 12.30", "C 7.49 3.07 13.42", "C 8.50 4.07 13.98", "C 9.28 3.56 15.19", "C 10.33 4.54 15.71", "C 11.09 4.02 16.92", "C 12.13 5.00 17.46", "C 12.89 4.47 18.68", "C 13.93 5.45 19.22", "C 14.68 4.92 20.44", "C 15.73 5.90 20.98", "C 16.48 5.37 22.20", "C 17.52 6.34 22.74", "C 18.27 5.81 23.96", "C 19.32 6.78 24.50", "C 20.07 6.27 25.73", "C 21.12 7.25 26.25", "C 21.84 6.74 27.50", "H 4.97 3.19 11.20", "H 5.52 1.94 12.23", "H 6.02 4.49 12.72", "H 7.35 4.14 11.56", "H 6.83 2.72 14.23", "H 8.02 2.18 13.03", "H 7.98 5.01 14.26", "H 9.21 4.35 13.17", "H 9.77 2.60 14.93", "H 8.57 3.32 16.00", "H 9.84 5.50 15.97", "H 11.04 4.78 14.89", "H 11.59 3.06 16.66", "H 10.38 3.77 17.73", "H 11.64 5.96 17.71", "H 12.86 5.24 16.65", "H 12.16 4.23 19.48", "H 13.38 3.51 18.42", "H 14.66 5.70 18.42", "H 13.44 6.41 19.48", "H 13.96 4.68 21.24", "H 15.18 3.96 20.18", "H 16.45 6.14 20.18", "H 15.23 6.85 21.24", "H 16.97 4.41 21.94", "H 15.75 5.12 23.00", "H 17.04 7.30 22.99", "H 18.25 6.58 21.94", "H 18.75 4.85 23.71", "H 17.55 5.58 24.77", "H 20.06 7.00 23.70", "H 18.84 7.75 24.73", "H 20.55 5.30 25.50", "H 19.33 6.05 26.53", "H 21.85 7.45 25.45", "H 20.63 8.22 26.47", "H 22.34 5.78 27.30", "H 21.14 6.59 28.33", "H 22.61 7.46 27.84"]}, "run_times": ["rev-vdW-DF2 relaxation of a molecule in VASP, with the learned potential PET-MAD-S choosing the steps, 2 runs (58 atoms): 467 to 495 s each on 32 vCPUs (AMD EPYC).", "single points of a molecule in VASP, in rev-vdW-DF2, optB88-vdW, BEEF-vdW (58 atoms): 461 s on 32 vCPUs (AMD EPYC).", "single points of a molecule in VASP, in r²SCAN+rVV10 (58 atoms): 605 s on 32 vCPUs (AMD EPYC).", "search over packings with the learned potential PET-MAD-S and D3, 6 runs (40 to 88 atoms): 187 to 526 s each on 16 vCPUs (AMD EPYC, Intel Xeon).", "rev-vdW-DF2 relaxation in VASP, with the learned potential PET-MAD-S choosing the steps, 9 runs (88 to 206 atoms): 427 to 1,909 s each on 32 vCPUs (AMD EPYC, Intel Xeon).", "rev-vdW-DF2 relaxation in VASP, with the learned potential PET-MAD-S choosing the steps, 2 runs (30 atoms): 381 to 643 s each on 16 vCPUs (AMD EPYC).", "single points in VASP, in rev-vdW-DF2, optB88-vdW, BEEF-vdW, 3 runs (88 to 206 atoms): 400 to 1,854 s each on 32 vCPUs (AMD EPYC, Intel Xeon).", "single points in VASP, in r²SCAN+rVV10, 4 runs (30 to 206 atoms): 290 to 2,011 s each on 32 vCPUs (AMD EPYC, Intel Xeon).", "single points in VASP, in rev-vdW-DF2, with spin, 2 runs (88 to 206 atoms): 333 to 1,743 s each on 32 vCPUs (AMD EPYC).", "single points in VASP, in rev-vdW-DF2, optB88-vdW, BEEF-vdW (30 atoms): 528 s on 16 vCPUs (AMD EPYC).", "search over packings with the learned potential PET-MAD-S and D3, 6 runs (110 to 206 atoms): 421 to 985 s each on 32 vCPUs (AMD EPYC, Intel Xeon)."]}